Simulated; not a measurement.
{"series": "Sn clusters on β-Si₃N₄(10-10) with 4.5 NH₂ and 4.5 NH per nm²", "what_changes": "the number of atoms", "about": "These values are gathered from the members' own records, and the series may have further members that aren't given here. A pair of members is compared in the methods that have both. The methods disagree on it if two put it in opposite orders, each by more than any stated margin, and it's otherwise too close to tell if one is within that margin. Signs are counted likewise. A percentage is null where the mean size is within the margin. Agreement between methods doesn't show that they're right.", "quantities": [{"quantity": "heaped less flat, for the whole cluster (positive if flat is lower), in eV", "methods_and_checks": ["Slab DFT in our DFT code, on the lowest flat and heaped clusters that a search with learned potentials and DFT found. Each semilocal method relaxed those, and any hybrid's or VASP's values are single points. A positive binding is a gain. One that breaks or much stretches a bond of the slab counts as reacted, and is used only where no other was found, or where most clusters react. A cluster is heaped if an atom sits on top of others, or stands over 1.2 Å above one and clearly further from the slab, so an upright one counts. Any other is called flat, and can be tilted, puckered or even three-dimensional. Either may be a saddle. This method missed our own marks against measurements. In r²SCAN+rVV10, dimers' binding on metals had a median error of 47% (0.09 eV; always guessing the measured median gives 34%), too strong in 6 of 14, with the right sign in 10 of 11 changes over 0.1 eV. Lone atoms' binding, nearly all on metals, had a median error of 26% (0.53 eV; always guessing the measured median gives 15%), too strong in 21 of 26, with the right sign in 48 of 62 changes over 0.1 eV. Whether the flat cluster of six is the lower gave the observed wetting in 50 of 59 pairs, and wrongly said 'wets' in 9 and 'does not wet' in 0, while guessing that metals alone are wetted gets 50. No nitride, silica or passivated face was among these. The search can miss a form's lowest cluster, and the slab, its mesh or a sheet's cell can be too small. A search of twice the effort from another seed, on 25 random pairs whose surface mostly stays intact, ended over 0.1 eV lower for 8 of 129 structures and as much higher for 1 (by at most 1.2 eV, or 11% of that one's binding against free atoms). It found 6 forms that the first hadn't, and missed 3. With a denser mesh (and a metal one layer thicker) or a wider sheet, the binding per atom of 12 clusters of four against free atoms moved by at most 0.09 eV (2%). Heaped less flat moved by at most 0.11 eV (10% of its mean size), but for one case whose new search missed the lowest heap, by 2.0 eV."], "members": [{"member": "2 atoms", "note": "Its own record lists doubts.", "r²SCAN+rVV10": 0.58, "PBEsol": 0.72, "rev-vdW-DF2": 0.71, "HSE06+D3(BJ)": 0.77}, {"member": "3 atoms", "note": "Its own record lists doubts.", "r²SCAN+rVV10": 0.08, "PBEsol": -0.04, "rev-vdW-DF2": 0.16}, {"member": "4 atoms", "note": "Its flat form's atoms differ in height by 1.6 Å, so that form isn't a level layer. Its own record lists doubts.", "r²SCAN+rVV10": -0.12, "PBEsol": -0.15, "rev-vdW-DF2": -0.16, "HSE06+D3(BJ)": -0.03}, {"member": "5 atoms", "note": "Its own record lists doubts.", "r²SCAN+rVV10": -1.15, "PBEsol": -1.26, "rev-vdW-DF2": -1.13}, {"member": "6 atoms", "note": "Its flat form's atoms differ in height by 1.5 Å, so that form isn't a level layer. Its own record lists doubts.", "r²SCAN+rVV10": -1.42, "PBEsol": -1.48, "rev-vdW-DF2": -1.31, "HSE06+D3(BJ)": -1.31}], "agreement": {"margin": 0.05, "all methods": {"on_each_member's_sign": {"agree": 3, "disagree": 0, "too_close_to_tell": 2}, "on_each_pair's_order": {"agree": 10, "disagree": 0}}, "PBEsol against r²SCAN+rVV10": {"on_each_member's_sign": {"agree": 4, "disagree": 0, "too_close_to_tell": 1}, "on_each_pair's_order": {"agree": 10, "disagree": 0}, "mean_difference": -0.036, "mean_absolute_difference_as_percent_of_the_mean_size": 13.7, "mean_absolute_difference_in_changes_between_members_as_percent_of_their_mean_size": 11.5}, "rev-vdW-DF2 against r²SCAN+rVV10": {"on_each_member's_sign": {"agree": 5, "disagree": 0}, "on_each_pair's_order": {"agree": 10, "disagree": 0}, "mean_difference": 0.06, "mean_absolute_difference_as_percent_of_the_mean_size": 11.3, "mean_absolute_difference_in_changes_between_members_as_percent_of_their_mean_size": 8.2}, "HSE06+D3(BJ) against r²SCAN+rVV10": {"on_each_member's_sign": {"agree": 2, "disagree": 0, "too_close_to_tell": 1}, "on_each_pair's_order": {"agree": 3, "disagree": 0}, "mean_difference": 0.13, "mean_absolute_difference_as_percent_of_the_mean_size": 18.4, "mean_absolute_difference_in_changes_between_members_as_percent_of_their_mean_size": 5.0}}}, {"quantity": "binding of the last atom, against a lone adatom, in eV", "methods_and_checks": ["Slab DFT in our DFT code, on the lowest flat and heaped clusters that a search with learned potentials and DFT found. Each semilocal method relaxed those, and any hybrid's or VASP's values are single points. A positive binding is a gain. One that breaks or much stretches a bond of the slab counts as reacted, and is used only where no other was found, or where most clusters react. A cluster is heaped if an atom sits on top of others, or stands over 1.2 Å above one and clearly further from the slab, so an upright one counts. Any other is called flat, and can be tilted, puckered or even three-dimensional. Either may be a saddle. This method missed our own marks against measurements. In r²SCAN+rVV10, dimers' binding on metals had a median error of 47% (0.09 eV; always guessing the measured median gives 34%), too strong in 6 of 14, with the right sign in 10 of 11 changes over 0.1 eV. Lone atoms' binding, nearly all on metals, had a median error of 26% (0.53 eV; always guessing the measured median gives 15%), too strong in 21 of 26, with the right sign in 48 of 62 changes over 0.1 eV. Whether the flat cluster of six is the lower gave the observed wetting in 50 of 59 pairs, and wrongly said 'wets' in 9 and 'does not wet' in 0, while guessing that metals alone are wetted gets 50. No nitride, silica or passivated face was among these. The search can miss a form's lowest cluster, and the slab, its mesh or a sheet's cell can be too small. A search of twice the effort from another seed, on 25 random pairs whose surface mostly stays intact, ended over 0.1 eV lower for 8 of 129 structures and as much higher for 1 (by at most 1.2 eV, or 11% of that one's binding against free atoms). It found 6 forms that the first hadn't, and missed 3. With a denser mesh (and a metal one layer thicker) or a wider sheet, the binding per atom of 12 clusters of four against free atoms moved by at most 0.09 eV (2%). Heaped less flat moved by at most 0.11 eV (10% of its mean size), but for one case whose new search missed the lowest heap, by 2.0 eV."], "members": [{"member": "2 atoms", "note": "Its own record lists doubts.", "r²SCAN+rVV10": 1.31, "PBEsol": 1.74, "rev-vdW-DF2": 1.54, "HSE06+D3(BJ)": 1.36}, {"member": "3 atoms", "note": "Its own record lists doubts.", "r²SCAN+rVV10": 1.15, "PBEsol": 1.4, "rev-vdW-DF2": 1.23}, {"member": "4 atoms", "note": "Its flat form's atoms differ in height by 1.6 Å, so that form isn't a level layer. Its own record lists doubts.", "r²SCAN+rVV10": 2.34, "PBEsol": 2.58, "rev-vdW-DF2": 2.38}, {"member": "5 atoms", "note": "Its own record lists doubts.", "r²SCAN+rVV10": 2.0, "PBEsol": 2.28, "rev-vdW-DF2": 1.89}, {"member": "6 atoms", "note": "Its flat form's atoms differ in height by 1.5 Å, so that form isn't a level layer. Its own record lists doubts.", "r²SCAN+rVV10": 1.81, "PBEsol": 2.06, "rev-vdW-DF2": 1.87}], "agreement": {"margin": 0.05, "all methods": {"on_each_member's_sign": {"agree": 5, "disagree": 0}, "on_each_pair's_order": {"agree": 9, "disagree": 0, "too_close_to_tell": 1}}, "PBEsol against r²SCAN+rVV10": {"on_each_member's_sign": {"agree": 5, "disagree": 0}, "on_each_pair's_order": {"agree": 10, "disagree": 0}, "mean_difference": 0.29, "mean_absolute_difference_as_percent_of_the_mean_size": 16.8, "mean_absolute_difference_in_changes_between_members_as_percent_of_their_mean_size": 13.4}, "rev-vdW-DF2 against r²SCAN+rVV10": {"on_each_member's_sign": {"agree": 5, "disagree": 0}, "on_each_pair's_order": {"agree": 9, "disagree": 0, "too_close_to_tell": 1}, "mean_difference": 0.06, "mean_absolute_difference_as_percent_of_the_mean_size": 6.0, "mean_absolute_difference_in_changes_between_members_as_percent_of_their_mean_size": 23.5}}}]}